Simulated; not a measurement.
{"material": "Im-3m Fe(110) on C222₁ Y₃TaO₇(110)", "family": "metals on semiconductors and insulators", "design": {"substrate": "Y3TaO7", "film": "Fe", "fit": 1}, "method": "One abrupt interface between two stoichiometric slabs in vacuum, at 0 K, with the film strained to the substrate. Each crystal was relaxed beforehand in r²SCAN+rVV10 in VASP. The learned potential PET-MAD ranked its faces and endings, and with D3 chose the arrangement, and but for a ferromagnet set the film's thinning and inner displacements and each slab's far face, which DFT holds as they are. r²SCAN+rVV10 in our DFT code (PAW, 480 eV, dipole correction) relaxed up to 6 Å on each side of the interface, and the same atoms of each slab alone, for up to three pairs of endings. The values are those of the pair with the highest work of separation less what its two cuts cost in the potential. Band edges are those of the unstrained bulk crystals in HSE06, plus any spin–orbit shift from r²SCAN in VASP, lined up by the atoms' potentials in each slab's middle, and followed to the interface along any field there.", "check_against_measurements": {"summary": "The barriers were compared with published measurements on 249 pairs, whatever face was measured and with a pair's two barriers related by its measured gap, and were 0.45 eV off for electrons and 0.53 for holes (root mean square), with the largest misses on wide gaps. Their differences between two substrates under one metal beat predicting none, though for electrons only narrowly without the gaps of over 5 eV, but those between two metals on one substrate didn't: they were 0.44 eV off against 0.38, though 70% of those measured at 0.2 eV or more had the right sign. The works were compared with those of 62 pairs, mostly from liquid drops on ceramics or glass and then raised by 28% (the median by which the solid metals' calculated surface energies exceed their liquids' measured surface tensions), and were 0.76 J/m² too high on average, most of all on nitrides, SiC and diamond, and their differences were worse than predicting none (1.04 against 0.54 J/m²). The dipole is unchecked. Where two metals' barriers were calculated to differ by 0.65 eV or more, the measured difference was typically a third of that, so a ranking of metals is the calculation's, and may not hold in real contacts. The 25 electron barriers that were calculated at 0.6 eV or less, with 1.5 eV or more for holes, were 0.5 eV too low on average. About a fifth of the library was added after this comparison: most of its magnets, ordered alloys and semimetals, every crystal of over 24 atoms, and those with Pr, Nd or a noble gas. Eleven electron barriers with those metals, seven of them Cr's, were then 0.77 eV off, or 0.43 without Cr on BN, which was 2.2 eV too low. Three more were stopped unfinished.", "properties": {"electron barrier": {"bar": "missed, with an error in a change of substrate of 0.63 eV, against a bar of 0.40 and 1.31 for predicting no change", "least_change_taken_as_resolved": "0.65 eV"}, "hole barrier": {"bar": "missed, with an error in a change of substrate of 0.80 eV, against a bar of 0.40 and 1.71 for predicting no change", "least_change_taken_as_resolved": "0.8 eV"}}, "failed": {"a barrier's change between two metals on one substrate": "an error of 0.44 eV, against a bar of 0.40 and 0.38 for predicting no change", "work of separation": "an error in a change of 1.04 J/m², against a bar of 0.45 and 0.54 for predicting no change"}}, "known_limit": "An outer plane is only partly filled on Y₃TaO₇(110) (which keeps O₃ of a plane of O₄). Such a face's bare levels may be far from a real surface's, and so may the line-up where the crystals hardly bond. Against measurements of liquid metals on crystals with a gap, this method's works of separation did worse than predicting no change. They are those of ideal, clean faces, and can be many times the measured ones, above all on diamond, SiC and nitrides. Where a line on other endings gives only their values, their warnings weren't printed. Such an ending may have a field, charge in its bands, next to no gap or rearranged atoms, as about half of those in a test of junctions did.", "warnings": ["Nothing tests whether the two crystals would react, or whether this interface could be grown. Other faces, endings or oxygen contents can give very different values."], "substrate": {"formula": "Y3TaO7", "space_group": "C222_1", "lattice_lengths_A": [7.451, 10.467, 7.424], "face": "(110)", "cells_in_the_ending": 1, "outer_planes_before_relaxing": "O₃, Y₂ at 0.9 Å, Y₂ at 1.2 Å, O₃ at 1.9 Å", "hse06_gap_eV": 5.07, "spin_orbit_coupling_included": true, "bare_ionisation_energy_eV": 7.09, "bare_electron_affinity_eV": 2.03}, "film": {"formula": "Fe", "space_group": "Im-3m", "lattice_lengths_A": [2.855, 2.855, 2.855], "face": "(110)", "cells_in_the_ending": 1, "outer_planes_before_relaxing": "Fe, Fe at 2.0 Å", "bare_work_function_eV": 4.85}, "fit": "8 cells of Fe(110) on 1 of Y₃TaO₇(110), with [3-31] along [1-10], in 47.7 Å² and 114 atoms; the film is strained by +4.5% and −1.0% in the plane and −1.9% along its normal", "values": {"electron_barrier_eV": 0.71, "hole_barrier_eV": 4.36, "work_of_separation_J_per_m2": 1.78, "shortest_distance_across_A": 2.1, "interface_dipole_eV": 2.12}, "standard_errors": {}, "definitions": {"electron_barrier_eV": "The substrate's conduction edge less the Fermi level.", "hole_barrier_eV": "The Fermi level less the substrate's valence edge.", "work_of_separation_J_per_m2": "The energy to part the interface into two relaxed slabs, with the film still strained.", "shortest_distance_across_A": "The shortest distance between an atom of the substrate and one of the film.", "interface_dipole_eV": "How far joining raises the film's levels against the substrate's, from where a common vacuum level puts them."}, "search": ["the learned potential PET-MAD, with D3's dispersion, relaxed 32 placings of 2 pairs of endings, and has a work of separation of 2.55 J/m² for this one", "Y₃TaO₇ ends, before relaxing and in one cell of its face, in O₃, Y₂ at 0.9 Å, Y₂ at 1.2 Å, O₃ at 1.9 Å", "the potential has no spin, and was given Cr in place of Fe", "in the search, ferromagnetic Fe kept its bulk's structure throughout"], "other_endings": ["in the same DFT with Y₃TaO₇ ending in O, O₃ at 1.5 Å, Y₂Ta₂ at 1.9 Å, O₃ at 2.3 Å, which ranks 0.21 J/m² behind: electron barrier 1.30 eV, hole barrier 3.77 eV, dipole +0.78 eV and work of separation 1.56 J/m²"], "bonding": "shortest distance across 2.10 Å (Fe–O, the film's atom first); contacts within 1.17 times their covalent radii and 0.7 Å of both atoms' shortest: Fe–O 10.5 per nm² at 2.10–2.25 Å, Fe–Y 8.4 per nm² at 2.85–3.58 Å", "structure": {"cell_A": [[6.424, 0.0, 0.0], [0.0, 7.424, 0.0], [0.0, 0.0, 43.2]], "symbols": "O O O O Ta Y Y Ta O O O O O O O Y Y Y Y O O O O O O O Ta Y Y Ta O O O O O O O Y Y Y Y O O O O O O O Ta Y Y Ta O O O O O O O Y Y Y Y O O O Fe Fe Fe Fe Fe Fe Fe Fe Fe Fe Fe Fe Fe Fe Fe Fe Fe Fe Fe Fe Fe Fe Fe Fe Fe Fe Fe Fe Fe Fe Fe Fe Fe Fe Fe Fe Fe Fe Fe Fe Fe Fe Fe Fe Fe Fe Fe Fe", "substrate_atoms": 66, "positions_from_the_learned_potential_A": [[3.73, 2.91, 6.93], [6.21, 7.15, 8.09], [3.83, 5.58, 8.2], [6.27, 4.0, 8.1], [4.36, 3.65, 8.4], [0.97, 1.96, 8.54], [1.39, 5.59, 8.54], [4.41, 7.37, 8.72], [2.57, 0.38, 8.37], [5.03, 1.82, 9.07], [2.39, 3.6, 9.15], [4.41, 7.16, 10.57], [4.54, 3.87, 10.6], [1.07, 1.75, 10.67], [1.11, 5.65, 10.72], [5.36, 1.85, 11.39], [2.41, 3.73, 11.39], [2.11, 7.42, 11.84], [5.49, 5.47, 11.8], [3.31, 1.87, 12.41], [3.4, 5.57, 12.47], [6.32, 0.19, 12.67], [6.19, 3.4, 12.77], [1.99, 7.24, 14.17], [5.91, 5.57, 14.25], [1.94, 4.02, 14.32], [0.06, 3.71, 14.65], [3.05, 1.91, 14.66], [3.49, 5.62, 14.66], [0.05, 0.0, 14.67], [4.6, 0.31, 15.0], [0.63, 1.86, 15.07], [4.55, 3.52, 15.16], [0.35, 7.12, 16.55], [0.22, 3.9, 16.65], [3.14, 1.86, 16.85], [3.22, 5.57, 16.91], [1.03, 1.8, 17.49], [4.43, 3.71, 17.54], [4.21, 0.0, 17.85], [1.19, 5.51, 17.91], [5.42, 1.86, 18.48], [5.5, 5.57, 18.54], [2.0, 0.19, 18.74], [1.87, 3.4, 18.84], [4.07, 7.2, 20.32], [1.61, 5.56, 20.37], [4.04, 4.01, 20.42], [2.15, 3.66, 20.71], [5.13, 1.93, 20.71], [5.62, 5.57, 20.68], [2.15, 0.01, 20.72], [0.25, 0.3, 21.12], [2.77, 1.84, 21.15], [0.25, 3.49, 21.17], [2.28, 7.18, 22.71], [2.3, 3.85, 22.8], [5.29, 1.96, 22.95], [5.4, 5.54, 22.88], [3.24, 1.73, 23.68], [0.12, 3.75, 23.64], [6.4, 0.07, 23.6], [3.37, 5.52, 23.8], [1.22, 1.72, 24.86], [0.83, 5.86, 24.99], [4.37, 7.42, 24.74], [3.81, 5.21, 36.27], [3.41, 6.6, 34.29], [3.81, 5.21, 32.31], [3.41, 6.6, 30.33], [3.81, 5.21, 28.35], [3.41, 6.6, 26.37], [6.22, 4.28, 36.27], [5.82, 5.67, 34.29], [6.22, 4.28, 32.31], [5.82, 5.67, 30.33], [6.22, 4.28, 28.35], [5.82, 5.67, 26.37], [2.2, 3.35, 36.27], [1.8, 4.74, 34.29], [2.2, 3.35, 32.31], [1.8, 4.74, 30.33], [2.2, 3.35, 28.35], [1.8, 4.74, 26.37], [4.61, 2.42, 36.27], [4.21, 3.82, 34.29], [4.61, 2.42, 32.31], [4.21, 3.82, 30.33], [4.61, 2.42, 28.35], [4.21, 3.82, 26.37], [0.6, 1.5, 36.27], [0.2, 2.89, 34.29], [0.6, 1.5, 32.31], [0.2, 2.89, 30.33], [0.6, 1.5, 28.35], [0.2, 2.89, 26.37], [3.01, 0.57, 36.27], [2.61, 1.96, 34.29], [3.01, 0.57, 32.31], [2.61, 1.96, 30.33], [3.01, 0.57, 28.35], [2.61, 1.96, 26.37], [5.42, 7.06, 36.27], [5.01, 1.03, 34.29], [5.42, 7.06, 32.31], [5.01, 1.03, 30.33], [5.42, 7.06, 28.35], [5.01, 1.03, 26.37], [1.4, 6.14, 36.27], [1.0, 0.1, 34.29], [1.4, 6.14, 32.31], [1.0, 0.1, 30.33], [1.4, 6.14, 28.35], [1.0, 0.1, 26.37]], "relaxed_positions_A": [[3.73, 2.91, 6.93], [6.21, 7.15, 8.09], [3.83, 5.58, 8.2], [6.27, 4.0, 8.1], [4.36, 3.65, 8.4], [0.97, 1.96, 8.54], [1.39, 5.59, 8.54], [4.41, 7.37, 8.72], [2.57, 0.38, 8.37], [5.03, 1.82, 9.07], [2.39, 3.6, 9.15], [4.41, 7.16, 10.57], [4.54, 3.87, 10.6], [1.07, 1.75, 10.67], [1.11, 5.65, 10.72], [5.36, 1.85, 11.39], [2.41, 3.73, 11.39], [2.11, 7.42, 11.84], [5.49, 5.47, 11.8], [3.31, 1.87, 12.41], [3.4, 5.57, 12.47], [6.32, 0.19, 12.67], [6.19, 3.4, 12.77], [1.99, 7.24, 14.17], [5.91, 5.57, 14.25], [1.94, 4.02, 14.32], [0.06, 3.71, 14.65], [3.05, 1.91, 14.66], [3.49, 5.62, 14.66], [0.05, 0.0, 14.67], [4.6, 0.31, 15.0], [0.63, 1.86, 15.07], [4.55, 3.52, 15.16], [0.35, 7.12, 16.55], [0.22, 3.9, 16.65], [3.14, 1.86, 16.85], [3.22, 5.57, 16.91], [1.03, 1.8, 17.49], [4.43, 3.71, 17.54], [4.21, 0.0, 17.85], [1.19, 5.51, 17.91], [5.42, 1.86, 18.48], [5.5, 5.57, 18.54], [2.0, 0.19, 18.74], [1.87, 3.4, 18.84], [4.08, 7.2, 20.27], [1.61, 5.56, 20.35], [4.06, 3.98, 20.33], [2.17, 3.68, 20.73], [5.12, 1.92, 20.74], [5.6, 5.55, 20.71], [2.17, 0.0, 20.73], [0.25, 0.27, 21.16], [2.73, 1.84, 21.09], [0.26, 3.47, 21.17], [2.41, 7.18, 22.66], [2.37, 3.85, 22.77], [5.2, 1.99, 22.93], [5.32, 5.46, 22.87], [3.21, 1.71, 23.8], [0.18, 3.72, 23.64], [6.4, 0.02, 23.54], [3.32, 5.56, 23.91], [1.07, 1.66, 24.64], [1.01, 5.73, 24.69], [4.47, 7.44, 24.72], [3.97, 5.37, 36.36], [3.57, 6.76, 34.38], [3.97, 5.37, 32.4], [3.57, 6.76, 30.42], [3.99, 5.35, 28.44], [3.65, 6.74, 26.52], [6.38, 4.44, 36.36], [5.98, 5.83, 34.38], [6.38, 4.44, 32.4], [5.98, 5.84, 30.41], [6.38, 4.45, 28.43], [6.06, 5.73, 26.33], [2.37, 3.51, 36.36], [1.96, 4.9, 34.38], [2.37, 3.51, 32.4], [1.95, 4.92, 30.43], [2.35, 3.53, 28.46], [1.98, 4.89, 26.42], [4.77, 2.58, 36.36], [4.37, 3.98, 34.38], [4.77, 2.58, 32.4], [4.37, 3.98, 30.42], [4.77, 2.58, 28.42], [4.36, 3.96, 26.42], [0.76, 1.66, 36.36], [0.36, 3.05, 34.38], [0.76, 1.66, 32.4], [0.35, 3.05, 30.42], [0.75, 1.64, 28.42], [0.3, 3.03, 26.51], [3.17, 0.73, 36.36], [2.77, 2.12, 34.38], [3.17, 0.73, 32.4], [2.77, 2.12, 30.43], [3.17, 0.73, 28.44], [2.72, 2.23, 26.56], [5.58, 7.22, 36.36], [5.18, 1.19, 34.38], [5.58, 7.22, 32.4], [5.18, 1.18, 30.4], [5.59, 7.22, 28.35], [5.06, 1.25, 26.35], [1.56, 6.3, 36.36], [1.16, 0.26, 34.38], [1.56, 6.3, 32.4], [1.16, 0.26, 30.41], [1.57, 6.31, 28.4], [1.26, 0.28, 26.4]], "largest_force_eV_per_A": 0.055}, "run_times": ["structure search with the learned potential PET-MAD and D3 (114 atoms): 325 s on 16 vCPUs (AMD EPYC).", "r²SCAN+rVV10 potentials and edges of a bulk crystal in our DFT code (22 atoms): 15 s on 16 vCPUs (AMD EPYC).", "HSE06 band edges of a bulk crystal in our DFT code (22 atoms): 13 s on 60 vCPUs (AMD EPYC).", "r²SCAN+rVV10 relaxation of a slab in our DFT code, 5 runs (48 to 114 atoms): 44 to 1,789 s each on 16 vCPUs (AMD EPYC).", "r²SCAN+rVV10 single point of a slab in our DFT code, 2 runs (114 atoms): 209 to 259 s each on 60 vCPUs (AMD EPYC).", "r²SCAN+rVV10 single point of a slab in our DFT code, 3 runs (48 to 66 atoms): 50 to 62 s each on 16 vCPUs (AMD EPYC)."]}